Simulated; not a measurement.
{"series": "On the (111) face of a bixbyite oxide, SO₂Cl₂ hands one Cl to a metal atom, while the rest of it bonds to an O atom", "what_changes": "the compound", "about": "These values are gathered from the members' own records, and the series may have further members that aren't given here. A pair of members is compared in the methods that have both. The methods disagree on it if two put it in opposite orders, each by more than any stated margin, and it's otherwise too close to tell if one is within that margin. Signs are counted likewise. A percentage is null where the mean size is within the margin. Agreement between methods doesn't show that they're right.", "quantities": [{"quantity": "the barrier from the lowest earlier minimum on the surface to the saddle, in eV", "methods_and_checks": ["A model of a step in thermal atomic layer etching. Materials and reagents are varied systematically, so this pair needn't be a known or workable etch. A star marks what is bound to the surface. Each gas is the one written molecule, though some would condense or form dimers, as those of Al and Ga do strongly. Plane-wave PAW DFT on slabs in the DFT code, with no zero-point terms. A learned potential proposed the structures, r²SCAN+rVV10 converged them, and any other method is a single point on those. This sort of step hasn't been checked against measurements on surfaces. RPBE has no dispersion term, so can put a state that dispersion binds, as it does a large adsorbed molecule, far too high. The methods' agreement is therefore also counted without it. A search with twice the effort and another seed led DFT to a highest saddle or a product over 0.1 eV lower in 8 of 28 repeated cases (by up to 1.19 eV), and to another sort of outcome in 3. On bare oxides alone, it found a lower one in 4 of 7. Products in which the halogen has also taken the site of one of the surface's O weren't sought, so the series leave out the few that turned up. "], "members": [{"member": "In₂O₃", "note": "O* + SO₂Cl₂ → O–SO₂Cl* + Cl*. S goes to a bridging O of the same In atom. The ligand lands beside the reacting atom.", "r²SCAN+rVV10": 0.6, "HSE06-D3(BJ)": 0.55, "rev-vdW-DF2": 0.74, "RPBE": 0.91, "ωB97M-V": 0.47}, {"member": "Sc₂O₃", "note": "O* + SO₂Cl₂ → O–SO₂Cl* + Cl*. S goes to a bridging O of the same Sc atom. The ligand lands beside the reacting atom.", "r²SCAN+rVV10": 0.52, "HSE06-D3(BJ)": 0.56, "rev-vdW-DF2": 0.58, "RPBE": 0.96, "ωB97M-V": 0.82}, {"member": "Y₂O₃", "note": "O* + SO₂Cl₂ → O–SO₂Cl* + Cl*. S goes to a bridging O that isn't bonded to that Y atom. Another pose relaxed to a reacted state, so there may be an easier way. The S–O bond is already made at the path's start, so its saddle is only a later part's, and an earlier one may lie higher. Its own record lists a doubt. ", "r²SCAN+rVV10": 0.29, "HSE06-D3(BJ)": 0.34, "rev-vdW-DF2": 0.29, "RPBE": 0.35, "ωB97M-V": 0.37}], "agreement": {"margin": 0.03, "all methods but RPBE": {"on_each_member's_sign": {"agree": 3, "disagree": 0}, "on_each_pair's_order": {"agree": 2, "disagree": 1}}, "all methods": {"on_each_member's_sign": {"agree": 3, "disagree": 0}, "on_each_pair's_order": {"agree": 2, "disagree": 1}}, "HSE06-D3(BJ) against r²SCAN+rVV10": {"on_each_member's_sign": {"agree": 3, "disagree": 0}, "on_each_pair's_order": {"agree": 2, "disagree": 0, "too_close_to_tell": 1}, "mean_difference": 0.0133, "mean_absolute_difference_as_percent_of_the_mean_size": 9.9, "mean_absolute_difference_in_changes_between_members_as_percent_of_their_mean_size": 32.3}, "rev-vdW-DF2 against r²SCAN+rVV10": {"on_each_member's_sign": {"agree": 3, "disagree": 0}, "on_each_pair's_order": {"agree": 3, "disagree": 0}, "mean_difference": 0.0667, "mean_absolute_difference_as_percent_of_the_mean_size": 14.2, "mean_absolute_difference_in_changes_between_members_as_percent_of_their_mean_size": 45.2}, "ωB97M-V against r²SCAN+rVV10": {"on_each_member's_sign": {"agree": 3, "disagree": 0}, "on_each_pair's_order": {"agree": 2, "disagree": 1}, "mean_difference": 0.0833, "mean_absolute_difference_as_percent_of_the_mean_size": 36.2, "mean_absolute_difference_in_changes_between_members_as_percent_of_their_mean_size": 138.7}, "RPBE against r²SCAN+rVV10": {"on_each_member's_sign": {"agree": 3, "disagree": 0}, "on_each_pair's_order": {"agree": 2, "disagree": 1}, "mean_difference": 0.27, "mean_absolute_difference_as_percent_of_the_mean_size": 57.4, "mean_absolute_difference_in_changes_between_members_as_percent_of_their_mean_size": 122.6}}}, {"quantity": "the largest rise on the whole way from the reactants to the products, any desorption included, in eV", "methods_and_checks": ["A model of a step in thermal atomic layer etching. Materials and reagents are varied systematically, so this pair needn't be a known or workable etch. A star marks what is bound to the surface. Each gas is the one written molecule, though some would condense or form dimers, as those of Al and Ga do strongly. Plane-wave PAW DFT on slabs in the DFT code, with no zero-point terms. A learned potential proposed the structures, r²SCAN+rVV10 converged them, and any other method is a single point on those. This sort of step hasn't been checked against measurements on surfaces. RPBE has no dispersion term, so can put a state that dispersion binds, as it does a large adsorbed molecule, far too high. The methods' agreement is therefore also counted without it. A search with twice the effort and another seed led DFT to a highest saddle or a product over 0.1 eV lower in 8 of 28 repeated cases (by up to 1.19 eV), and to another sort of outcome in 3. On bare oxides alone, it found a lower one in 4 of 7. Products in which the halogen has also taken the site of one of the surface's O weren't sought, so the series leave out the few that turned up. "], "members": [{"member": "In₂O₃", "note": "O* + SO₂Cl₂ → O–SO₂Cl* + Cl*. S goes to a bridging O of the same In atom. The ligand lands beside the reacting atom.", "r²SCAN+rVV10": 0.6, "HSE06-D3(BJ)": 0.55, "rev-vdW-DF2": 0.74, "RPBE": 1.16, "ωB97M-V": 0.47}, {"member": "Sc₂O₃", "note": "O* + SO₂Cl₂ → O–SO₂Cl* + Cl*. S goes to a bridging O of the same Sc atom. The ligand lands beside the reacting atom.", "r²SCAN+rVV10": 0.52, "HSE06-D3(BJ)": 0.56, "rev-vdW-DF2": 0.58, "RPBE": 1.02, "ωB97M-V": 0.82}, {"member": "Y₂O₃", "note": "O* + SO₂Cl₂ → O–SO₂Cl* + Cl*. S goes to a bridging O that isn't bonded to that Y atom. Another pose relaxed to a reacted state, so there may be an easier way. The S–O bond is already made at the path's start, so its saddle is only a later part's, and an earlier one may lie higher. Its own record lists a doubt. ", "r²SCAN+rVV10": 0.29, "HSE06-D3(BJ)": 0.34, "rev-vdW-DF2": 0.29, "RPBE": 0.48, "ωB97M-V": 0.37}], "agreement": {"margin": 0.03, "all methods but RPBE": {"on_each_member's_sign": {"agree": 3, "disagree": 0}, "on_each_pair's_order": {"agree": 2, "disagree": 1}}, "all methods": {"on_each_member's_sign": {"agree": 3, "disagree": 0}, "on_each_pair's_order": {"agree": 2, "disagree": 1}}, "HSE06-D3(BJ) against r²SCAN+rVV10": {"on_each_member's_sign": {"agree": 3, "disagree": 0}, "on_each_pair's_order": {"agree": 2, "disagree": 0, "too_close_to_tell": 1}, "mean_difference": 0.0133, "mean_absolute_difference_as_percent_of_the_mean_size": 9.9, "mean_absolute_difference_in_changes_between_members_as_percent_of_their_mean_size": 32.3}, "rev-vdW-DF2 against r²SCAN+rVV10": {"on_each_member's_sign": {"agree": 3, "disagree": 0}, "on_each_pair's_order": {"agree": 3, "disagree": 0}, "mean_difference": 0.0667, "mean_absolute_difference_as_percent_of_the_mean_size": 14.2, "mean_absolute_difference_in_changes_between_members_as_percent_of_their_mean_size": 45.2}, "ωB97M-V against r²SCAN+rVV10": {"on_each_member's_sign": {"agree": 3, "disagree": 0}, "on_each_pair's_order": {"agree": 2, "disagree": 1}, "mean_difference": 0.0833, "mean_absolute_difference_as_percent_of_the_mean_size": 36.2, "mean_absolute_difference_in_changes_between_members_as_percent_of_their_mean_size": 138.7}, "RPBE against r²SCAN+rVV10": {"on_each_member's_sign": {"agree": 3, "disagree": 0}, "on_each_pair's_order": {"agree": 3, "disagree": 0}, "mean_difference": 0.417, "mean_absolute_difference_as_percent_of_the_mean_size": 88.7, "mean_absolute_difference_in_changes_between_members_as_percent_of_their_mean_size": 119.4}}}, {"quantity": "the saddle's energy from the gas, in eV", "methods_and_checks": ["A model of a step in thermal atomic layer etching. Materials and reagents are varied systematically, so this pair needn't be a known or workable etch. A star marks what is bound to the surface. Each gas is the one written molecule, though some would condense or form dimers, as those of Al and Ga do strongly. Plane-wave PAW DFT on slabs in the DFT code, with no zero-point terms. A learned potential proposed the structures, r²SCAN+rVV10 converged them, and any other method is a single point on those. This sort of step hasn't been checked against measurements on surfaces. RPBE has no dispersion term, so can put a state that dispersion binds, as it does a large adsorbed molecule, far too high. The methods' agreement is therefore also counted without it. A search with twice the effort and another seed led DFT to a highest saddle or a product over 0.1 eV lower in 8 of 28 repeated cases (by up to 1.19 eV), and to another sort of outcome in 3. On bare oxides alone, it found a lower one in 4 of 7. Products in which the halogen has also taken the site of one of the surface's O weren't sought, so the series leave out the few that turned up. "], "members": [{"member": "In₂O₃", "note": "O* + SO₂Cl₂ → O–SO₂Cl* + Cl*. S goes to a bridging O of the same In atom. The ligand lands beside the reacting atom.", "r²SCAN+rVV10": -0.38, "HSE06-D3(BJ)": -0.32, "rev-vdW-DF2": 0.01, "RPBE": 1.16, "ωB97M-V": -0.3}, {"member": "Sc₂O₃", "note": "O* + SO₂Cl₂ → O–SO₂Cl* + Cl*. S goes to a bridging O of the same Sc atom. The ligand lands beside the reacting atom.", "r²SCAN+rVV10": -0.4, "HSE06-D3(BJ)": -0.48, "rev-vdW-DF2": -0.16, "RPBE": 1.02, "ωB97M-V": -0.21}, {"member": "Y₂O₃", "note": "O* + SO₂Cl₂ → O–SO₂Cl* + Cl*. S goes to a bridging O that isn't bonded to that Y atom. Another pose relaxed to a reacted state, so there may be an easier way. The S–O bond is already made at the path's start, so its saddle is only a later part's, and an earlier one may lie higher. Its own record lists a doubt. ", "r²SCAN+rVV10": -0.84, "HSE06-D3(BJ)": -0.94, "rev-vdW-DF2": -0.59, "RPBE": 0.48, "ωB97M-V": -0.67}], "agreement": {"margin": 0.03, "all methods but RPBE": {"on_each_member's_sign": {"agree": 2, "disagree": 0, "too_close_to_tell": 1}, "on_each_pair's_order": {"agree": 2, "disagree": 1}}, "all methods": {"on_each_member's_sign": {"agree": 0, "disagree": 3}, "on_each_pair's_order": {"agree": 2, "disagree": 1}}, "HSE06-D3(BJ) against r²SCAN+rVV10": {"on_each_member's_sign": {"agree": 3, "disagree": 0}, "on_each_pair's_order": {"agree": 2, "disagree": 0, "too_close_to_tell": 1}, "mean_difference": -0.04, "mean_absolute_difference_as_percent_of_the_mean_size": 14.8, "mean_absolute_difference_in_changes_between_members_as_percent_of_their_mean_size": 34.8}, "rev-vdW-DF2 against r²SCAN+rVV10": {"on_each_member's_sign": {"agree": 2, "disagree": 0, "too_close_to_tell": 1}, "on_each_pair's_order": {"agree": 2, "disagree": 0, "too_close_to_tell": 1}, "mean_difference": 0.293, "mean_absolute_difference_as_percent_of_the_mean_size": 54.3, "mean_absolute_difference_in_changes_between_members_as_percent_of_their_mean_size": 32.6}, "ωB97M-V against r²SCAN+rVV10": {"on_each_member's_sign": {"agree": 3, "disagree": 0}, "on_each_pair's_order": {"agree": 2, "disagree": 0, "too_close_to_tell": 1}, "mean_difference": 0.147, "mean_absolute_difference_as_percent_of_the_mean_size": 27.2, "mean_absolute_difference_in_changes_between_members_as_percent_of_their_mean_size": 23.9}, "RPBE against r²SCAN+rVV10": {"on_each_member's_sign": {"agree": 0, "disagree": 3}, "on_each_pair's_order": {"agree": 2, "disagree": 0, "too_close_to_tell": 1}, "mean_difference": 1.43, "mean_absolute_difference_as_percent_of_the_mean_size": 264.2, "mean_absolute_difference_in_changes_between_members_as_percent_of_their_mean_size": 47.8}}}, {"quantity": "the adsorption energy, in eV", "methods_and_checks": ["A model of a step in thermal atomic layer etching. Materials and reagents are varied systematically, so this pair needn't be a known or workable etch. A star marks what is bound to the surface. Each gas is the one written molecule, though some would condense or form dimers, as those of Al and Ga do strongly. Plane-wave PAW DFT on slabs in the DFT code, with no zero-point terms. A learned potential proposed the structures, r²SCAN+rVV10 converged them, and any other method is a single point on those. This sort of step hasn't been checked against measurements on surfaces. RPBE has no dispersion term, so can put a state that dispersion binds, as it does a large adsorbed molecule, far too high. The methods' agreement is therefore also counted without it. A search with twice the effort and another seed led DFT to a highest saddle or a product over 0.1 eV lower in 8 of 28 repeated cases (by up to 1.19 eV), and to another sort of outcome in 3. On bare oxides alone, it found a lower one in 4 of 7. Products in which the halogen has also taken the site of one of the surface's O weren't sought, so the series leave out the few that turned up. "], "members": [{"member": "In₂O₃", "note": "O* + SO₂Cl₂ → O–SO₂Cl* + Cl*. The ligand lands beside the reacting atom.", "r²SCAN+rVV10": -0.97, "HSE06-D3(BJ)": -0.88, "rev-vdW-DF2": -0.73, "RPBE": 0.25, "ωB97M-V": -0.77}, {"member": "Sc₂O₃", "note": "O* + SO₂Cl₂ → O–SO₂Cl* + Cl*. The ligand lands beside the reacting atom.", "r²SCAN+rVV10": -0.92, "HSE06-D3(BJ)": -1.04, "rev-vdW-DF2": -0.74, "RPBE": 0.06, "ωB97M-V": -1.03}, {"member": "Y₂O₃", "note": "O* + SO₂Cl₂ → O–SO₂Cl* + Cl*. The gas is bound as an adduct, by its S to the surface's O. Its own record lists a doubt.", "r²SCAN+rVV10": -1.13, "HSE06-D3(BJ)": -1.28, "rev-vdW-DF2": -0.88, "RPBE": 0.13, "ωB97M-V": -1.04}], "agreement": {"margin": 0.03, "all methods but RPBE": {"on_each_member's_sign": {"agree": 3, "disagree": 0}, "on_each_pair's_order": {"agree": 1, "disagree": 1, "too_close_to_tell": 1}}, "all methods": {"on_each_member's_sign": {"agree": 0, "disagree": 3}, "on_each_pair's_order": {"agree": 1, "disagree": 2}}, "HSE06-D3(BJ) against r²SCAN+rVV10": {"on_each_member's_sign": {"agree": 3, "disagree": 0}, "on_each_pair's_order": {"agree": 2, "disagree": 1}, "mean_difference": -0.06, "mean_absolute_difference_as_percent_of_the_mean_size": 11.9, "mean_absolute_difference_in_changes_between_members_as_percent_of_their_mean_size": 114.3}, "rev-vdW-DF2 against r²SCAN+rVV10": {"on_each_member's_sign": {"agree": 3, "disagree": 0}, "on_each_pair's_order": {"agree": 2, "disagree": 0, "too_close_to_tell": 1}, "mean_difference": 0.223, "mean_absolute_difference_as_percent_of_the_mean_size": 22.2, "mean_absolute_difference_in_changes_between_members_as_percent_of_their_mean_size": 33.3}, "ωB97M-V against r²SCAN+rVV10": {"on_each_member's_sign": {"agree": 3, "disagree": 0}, "on_each_pair's_order": {"agree": 1, "disagree": 1, "too_close_to_tell": 1}, "mean_difference": 0.06, "mean_absolute_difference_as_percent_of_the_mean_size": 13.2, "mean_absolute_difference_in_changes_between_members_as_percent_of_their_mean_size": 147.6}, "RPBE against r²SCAN+rVV10": {"on_each_member's_sign": {"agree": 0, "disagree": 3}, "on_each_pair's_order": {"agree": 1, "disagree": 2}, "mean_difference": 1.15, "mean_absolute_difference_as_percent_of_the_mean_size": 114.6, "mean_absolute_difference_in_changes_between_members_as_percent_of_their_mean_size": 133.3}}}, {"quantity": "the reaction energy, in eV", "methods_and_checks": ["A model of a step in thermal atomic layer etching. Materials and reagents are varied systematically, so this pair needn't be a known or workable etch. A star marks what is bound to the surface. Each gas is the one written molecule, though some would condense or form dimers, as those of Al and Ga do strongly. Plane-wave PAW DFT on slabs in the DFT code, with no zero-point terms. A learned potential proposed the structures, r²SCAN+rVV10 converged them, and any other method is a single point on those. This sort of step hasn't been checked against measurements on surfaces. RPBE has no dispersion term, so can put a state that dispersion binds, as it does a large adsorbed molecule, far too high. The methods' agreement is therefore also counted without it. A search with twice the effort and another seed led DFT to a highest saddle or a product over 0.1 eV lower in 8 of 28 repeated cases (by up to 1.19 eV), and to another sort of outcome in 3. On bare oxides alone, it found a lower one in 4 of 7. Products in which the halogen has also taken the site of one of the surface's O weren't sought, so the series leave out the few that turned up. "], "members": [{"member": "In₂O₃", "note": "O* + SO₂Cl₂ → O–SO₂Cl* + Cl*. It's to the lowest product that was found, and not the path's own. In that product the ligand is mainly on another metal atom than the reacting one.", "r²SCAN+rVV10": -3.74, "HSE06-D3(BJ)": -3.95, "rev-vdW-DF2": -3.08, "RPBE": -2.04, "ωB97M-V": -4.02}, {"member": "Sc₂O₃", "note": "O* + SO₂Cl₂ → O–SO₂Cl* + Cl*. It's to the lowest product that was found, and not the path's own. In that product the ligand is mainly on another metal atom than the reacting one.", "r²SCAN+rVV10": -3.6, "HSE06-D3(BJ)": -3.82, "rev-vdW-DF2": -3.1, "RPBE": -2.1, "ωB97M-V": -3.78}, {"member": "Y₂O₃", "note": "O* + SO₂Cl₂ → O–SO₂Cl* + Cl*. It's to the lowest product that was found, and not the path's own. In that product the ligand is mainly on another metal atom than the reacting one. Its own record lists a doubt.", "r²SCAN+rVV10": -4.51, "HSE06-D3(BJ)": -4.74, "rev-vdW-DF2": -3.98, "RPBE": -3.11, "ωB97M-V": -4.71}], "agreement": {"margin": 0.03, "all methods but RPBE": {"on_each_member's_sign": {"agree": 3, "disagree": 0}, "on_each_pair's_order": {"agree": 2, "disagree": 0, "too_close_to_tell": 1}}, "all methods": {"on_each_member's_sign": {"agree": 3, "disagree": 0}, "on_each_pair's_order": {"agree": 2, "disagree": 1}}, "HSE06-D3(BJ) against r²SCAN+rVV10": {"on_each_member's_sign": {"agree": 3, "disagree": 0}, "on_each_pair's_order": {"agree": 3, "disagree": 0}, "mean_difference": -0.22, "mean_absolute_difference_as_percent_of_the_mean_size": 5.6, "mean_absolute_difference_in_changes_between_members_as_percent_of_their_mean_size": 2.2}, "rev-vdW-DF2 against r²SCAN+rVV10": {"on_each_member's_sign": {"agree": 3, "disagree": 0}, "on_each_pair's_order": {"agree": 2, "disagree": 0, "too_close_to_tell": 1}, "mean_difference": 0.563, "mean_absolute_difference_as_percent_of_the_mean_size": 14.3, "mean_absolute_difference_in_changes_between_members_as_percent_of_their_mean_size": 17.6}, "ωB97M-V against r²SCAN+rVV10": {"on_each_member's_sign": {"agree": 3, "disagree": 0}, "on_each_pair's_order": {"agree": 3, "disagree": 0}, "mean_difference": -0.22, "mean_absolute_difference_as_percent_of_the_mean_size": 5.6, "mean_absolute_difference_in_changes_between_members_as_percent_of_their_mean_size": 11.0}, "RPBE against r²SCAN+rVV10": {"on_each_member's_sign": {"agree": 3, "disagree": 0}, "on_each_pair's_order": {"agree": 2, "disagree": 1}, "mean_difference": 1.53, "mean_absolute_difference_as_percent_of_the_mean_size": 38.8, "mean_absolute_difference_in_changes_between_members_as_percent_of_their_mean_size": 33.0}}}]}